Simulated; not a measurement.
{"series": "Competing phases: a (111) superlattice of rock-salt MgO and another oxide, with 3 and 1 planes of cations in turn, stress-free", "what_changes": "that oxide", "about": "These values are gathered from the members' own records, and the series may have further members that aren't given here. A pair of members is compared in the methods that have both. The methods disagree on it if two put it in opposite orders, each by more than any stated margin, and it's otherwise too close to tell if one is within that margin. Signs are counted likewise. A percentage is null where the mean size is within the margin. Agreement between methods doesn't show that they're right.", "quantities": [{"quantity": "its energy over the compounds into which it could split, in meV per formula unit", "methods_and_checks": ["DFT in VASP at 0 K, in small ordered cells, from structures that the learned potential PET-MAD proposed. Each functional has its own relaxations, but for HSE06, which is on the r²SCAN+rVV10 structures. For such cells it has no check against measurements."], "members": [{"member": "BeO", "note": "From some starts the learned potential relaxed the rock-salt cell into another structure, which it put about 46 meV per formula unit lower, so that cell is probably only metastable.", "r²SCAN+rVV10": 264.8, "PBEsol": 253.3, "LDA": 268.4, "HSE06": 257.2}, {"member": "CaO", "r²SCAN+rVV10": 149.6, "PBEsol": 125.2, "LDA": 127.2, "HSE06": 152.0}, {"member": "ZnO", "r²SCAN+rVV10": 38.0, "PBEsol": 53.4, "LDA": 51.5, "HSE06": 65.6}], "agreement": {"margin": 1.5, "all methods": {"on_each_member's_sign": {"agree": 3, "disagree": 0}, "on_each_pair's_order": {"agree": 3, "disagree": 0}}, "PBEsol against r²SCAN+rVV10": {"on_each_member's_sign": {"agree": 3, "disagree": 0}, "on_each_pair's_order": {"agree": 3, "disagree": 0}, "mean_difference": -6.83, "mean_absolute_difference_as_percent_of_the_mean_size": 11.3, "mean_absolute_difference_in_changes_between_members_as_percent_of_their_mean_size": 17.5}, "LDA against r²SCAN+rVV10": {"on_each_member's_sign": {"agree": 3, "disagree": 0}, "on_each_pair's_order": {"agree": 3, "disagree": 0}, "mean_difference": -1.77, "mean_absolute_difference_as_percent_of_the_mean_size": 8.7, "mean_absolute_difference_in_changes_between_members_as_percent_of_their_mean_size": 15.8}, "HSE06 against r²SCAN+rVV10": {"on_each_member's_sign": {"agree": 3, "disagree": 0}, "on_each_pair's_order": {"agree": 3, "disagree": 0}, "mean_difference": 7.47, "mean_absolute_difference_as_percent_of_the_mean_size": 8.3, "mean_absolute_difference_in_changes_between_members_as_percent_of_their_mean_size": 15.5}}}]}